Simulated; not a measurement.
{"formula": "Eu3UO6", "space_group": "R-3", "property": "plasma frequency and Fermi velocity", "method": {"name": "r²SCAN", "program": "The DFT code and BoltzTraP2 26.3.1", "known_error": "In our tests on 28 metals, its plasma frequencies missed the measured ones by 13% in the median and were mostly too high, most of all in the magnets Fe and FeSn, at 1.7 and 2.6 times the measured."}, "notes": ["BoltzTraP2 interpolated the bands from 342 irreducible k-points. The sums over the Fermi surface are at 300 K, without spin–orbit coupling. The plasma frequency is Drude's, unscreened. All electrons are taken to have one mean free path λ, which isn't calculated. Correlations that make electrons heavier are left out.", "In reality an actinide's 5f bands are much changed by spin–orbit coupling and by correlation, which are left out, so these figures are only a rough guide wherever those bands reach the Fermi level.", "r²SCAN puts europium's filled 4f states too high, so the real crystal may be a semiconductor, with no Fermi surface.", "These are the figures of the magnetic order that is given, and can change much with that order.", "The remaining notes are on the crystal's structure and ground state.", "r²SCAN can make the volume of a compound of divalent Eu 5% too small.", "A partly filled 5f shell has several states in r²SCAN, and a calculation can end in one that is up to 0.1 eV per atom above the lowest, with another gap and another ranking of the magnetic orders.", "The ground state's moments on uranium are the spins alone, without the orbital moments that spin–orbit coupling brings. The real moments on uranium, and their order, may be quite different, or they may vanish.", "r²SCAN can give a metal moments that are too large, or that the real one lacks, and can choose the wrong order."], "caution": "The crystal's structure or ground state is in some doubt; see the notes after the results.", "values": {"plasma_frequency_eV": 0.3, "rms_fermi_velocity_1e5_m_per_s": 0.22, "resistivity_times_mean_free_path_1e-16_ohm_m2": 132, "lowest_plasma_frequency_eV": 0.28, "highest_plasma_frequency_eV": 0.31, "resistivity_times_mean_free_path_along_best_axis_1e-16_ohm_m2": 126, "resistivity_times_mean_free_path_along_worst_axis_1e-16_ohm_m2": 148, "spin_polarisation_of_current_percent": 100}, "structure": {"cell": {"a": 9.955, "c": 11.733}, "sites": [["Eu", "18f", 0.0375, 0.2663, 0.2113], ["U", "3a", 0, 0, 0], ["U", "3b", 0, 0, 0.5], ["O", "18f", 0.0259, 0.1803, 0.8839], ["O", "18f", 0.0291, 0.2013, 0.4066]], "relaxed_in": "r²SCAN", "starting_structure": "a guess, made by putting other elements into another crystal's structure, and relaxing or resizing it with learned potentials"}, "ground_state": {"method": "r²SCAN", "program": "dft", "energy_above_hull_meV_per_atom": 0, "magnetic_order": "ferrimagnetic", "kind_of_order_is_decided_in_this_method": false}, "notes_on_the_results": {"notes": ["The plasma frequency is 0.31 eV in the ab plane and 0.28 along c, with a root mean square of 0.30.", "The resistivity times λ is 126 × 10⁻¹⁶ Ω m² in the ab plane and 148 along c, with a harmonic mean of 132.", "The mean plasma frequency is 0.30 eV for the majority spin and 0.00 eV for the minority spin, which add in squares. In these sums the two spins have 1.26 and 0.00 states per eV and atom. With one relaxation time, the current's spin polarisation is 100%, in favour of the majority spin.", "The remaining notes are on the crystal's structure and ground state.", "Learned potentials relaxed some other structures of this formula and put them higher, and DFT didn't calculate them, so one may still be lower.", "The magnetic order is undecided, since the lowest states are too close to rank with confidence.", "r²SCAN puts europium's filled 4f states too high, which often closes a gap, and then makes its magnetic order unreliable. In that functional the crystal's electrons nearly fill whole bands, so the real one may well be a semiconductor. r²SCAN puts the filled 5f levels of uranium too high and the empty ones too low, which can close a gap, and then makes its magnetic order unreliable. Such salts are usually insulators, so the real crystal may well have a gap."]}, "run_times": {"this_property": ["r²SCAN single point with band energies, 5 runs (20 atoms, 250 k-points, spin-polarised): from 72 s (bands at 112 k-points) to 3.6 min (bands at 320 k-points) on 16 vCPUs (Intel Xeon), summing to 11 min.", "BoltzTraP2, band interpolation and Boltzmann transport, 3 runs (20 atoms, 27 bands): from 6 s (46 irreducible k-points) to 8 s (342 irreducible k-points) on 4 vCPUs (AMD EPYC), summing to 21 s.", "Together these used 3.0 vCPU-hours."]}}